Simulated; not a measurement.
{"formula": "Mg3PdO2(BO3)2", "space_group": "C2/m", "property": "elastic stiffness", "method": {"name": "r²SCAN, from the stresses under strains of about 1% with the atoms relaxed, at 0 K", "program": "dft", "known_error": "In our tests of r²SCAN on semiconductors and insulators without moments, the bulk modulus was typically 6% from the measured one (167 crystals), and the shear modulus 4%, mostly too high (57)."}, "notes": ["The constants are the independent ones, in Voigt's notation, with x along a and y in the plane of a and b.", "The first three moduli are a polycrystal's, as Hill's means of Reuss's and Voigt's bounds, and they give the sound speeds and the Debye temperature. The hydrostatic bulk modulus is a single crystal's, in the limit of zero pressure. The minimum conductivity is Cahill's estimate of what vibrations alone would carry in the same solid fully disordered, at high temperature, and isn't the crystal's.", "An elastically stable crystal can still have unstable vibrations.", "The remaining notes are on the crystal's structure and ground state.", "In our tests on compounds of Rh, Ir, Pd, Pt or Au with oxygen or a halogen, the gap in r²SCAN was typically 30 to 50% narrower than HSE06's, which may itself be too wide."], "structure": {"cell": {"a": 16.832, "b": 3.09, "c": 5.203, "beta": 90.39}, "sites": [["Mg", "2a", 0, 0, 0], ["Mg", "4i", 0.1847, 0, 0.3356], ["Pd", "2d", 0, 0.5, 0.5], ["B", "4i", 0.3508, 0, 0.1585], ["O", "4i", 0.0591, 0, 0.3428], ["O", "4i", 0.3086, 0, 0.3801], ["O", "4i", 0.3227, 0, 0.9169], ["O", "4i", 0.4362, 0, 0.1715]], "relaxed_in": "r²SCAN", "starting_structure": "a guess, made by putting other elements into another crystal's structure, and relaxing or resizing it with learned potentials"}, "values": {"bulk_modulus_GPa": 152, "shear_modulus_GPa": 76.8, "young_modulus_GPa": 197, "poisson_ratio": 0.28, "elastically_stable": true, "elastic_constants_GPa": {"C11": 286, "C12": 69.8, "C13": 97.1, "C22": 258, "C23": 81.0, "C33": 347, "C44": 54.1, "C55": 102, "C66": 45.5, "C15": -11.7, "C25": -11.5, "C35": 14.6, "C46": -8.6}, "density_g_per_cm3": 4.04, "hydrostatic_bulk_modulus_GPa": 150, "bulk_modulus_bounds_GPa": [150, 154], "shear_modulus_bounds_GPa": [70.6, 83.1], "universal_anisotropy_index": 0.92, "bulk_over_shear_modulus": 1.98, "young_moduli_along_x_y_z_GPa": [248, 229, 297], "linear_compressibilities_along_x_y_z_per_TPa": [2.29, 2.78, 1.57], "longitudinal_sound_speed_km_per_s": 7.94, "transverse_sound_speed_km_per_s": 4.36, "mean_sound_speed_km_per_s": 4.86, "debye_temperature_K": 680, "minimum_lattice_thermal_conductivity_W_per_m_K": 2.0}, "ground_state": {"method": "r²SCAN", "program": "dft", "energy_above_hull_meV_per_atom": 0, "magnetic_order": "none"}, "run_times": {"this_property": ["r²SCAN relaxation in a fixed cell for the elastic constants, 9 runs (14 atoms, 144 k-points): from 9 s (4 steps) to 42 s (5 steps) on 16 vCPUs, summing to 2.5 min."]}}